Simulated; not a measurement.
{"formula": "Ac3BiSn4O14", "space_group": "R-3m", "property": "Bader charges", "method": {"name": "r²SCAN, with Bader's analysis of the density", "program": "our DFT code", "known_error": "In our tests on over 100 crystals, our DFT code's and VASP's mean charges of an element differed by 0.01 e in the median, and by about 0.3 e at most, in perchlorates, where our DFT code's match a calculation with all the electrons."}, "notes": ["Sites are numbered by element in the order of the structure's list, and are given only where an element's atoms differ by 0.05 e or more.", "A Bader charge is not an oxidation state: in a salt it's usually smaller, and in an alloy it also counts how the atoms share the space.", "Our own script averages the atoms' charges, and gives any maximum of the density on a bond between two like atoms of a non-metal or metalloid to those atoms.", "The values leave out spin–orbit coupling."], "values": {"mean_charges_e": {"Bi": 1.95, "Ac": 2.29, "Sn": 2.56, "O": -1.36}, "charges_of_unlike_sites_e": {"O1": -1.41, "O2": -1.37, "O3": -1.34}, "mean_basin_volumes_Å3": {"Bi": 18.2, "Ac": 20.7, "Sn": 10.4, "O": 14.1}}, "structure": {"cell": {"a": 7.692, "c": 18.709}, "sites": [["Bi", "3a", 0, 0, 0], ["Ac", "9d", 0.5, 0, 0.5], ["Sn", "3b", 0, 0, 0.5], ["Sn", "9e", 0.5, 0, 0], ["O", "6c", 0, 0, 0.1201], ["O", "18h", 0.1347, 0.8653, 0.4425], ["O", "18h", 0.1352, 0.8648, 0.6915]], "relaxed_in": "r²SCAN", "starting_structure": "a guess, made by putting other elements into another crystal's structure, and relaxing or resizing it with learned potentials"}, "ground_state": {"method": "r²SCAN", "program": "our DFT code", "energy_above_hull_meV_per_atom": 0, "magnetic_order": "none"}, "notes_on_the_results": {"notes": ["The remaining notes are on the crystal's structure and ground state.", "Without spin–orbit coupling, a wide gap in r²SCAN of an oxide of Bi is typically within about 10% of the measured edge of absorption."]}, "run_times": {"this_property": ["Our DFT code, r²SCAN single point with Bader charges (22 atoms, 5×5×5 k-mesh): 84 s on 4 vCPUs (Intel Xeon)."]}}